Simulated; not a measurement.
{"formula": "Ba4SnP", "space_group": "P4/mmm", "property": "plasma frequency and Fermi velocity", "method": {"name": "r²SCAN", "program": "The DFT code and BoltzTraP2 26.3.1", "known_error": "In our tests on 28 metals, its plasma frequencies missed the measured ones by 13% in the median and were mostly too high, most of all in the magnets Fe and FeSn, at 1.7 and 2.6 times the measured."}, "notes": ["BoltzTraP2 interpolated the bands from 90 irreducible k-points. The sums over the Fermi surface are at 300 K, without spin–orbit coupling. The plasma frequency is Drude's, unscreened. All electrons are taken to have one mean free path λ, which isn't calculated. Correlations that make electrons heavier are left out.", "These are the figures of the magnetic order that is given, and can change much with that order."], "caution": "The crystal's structure or ground state is in some doubt; see the notes after the results.", "values": {"plasma_frequency_eV": 1.54, "rms_fermi_velocity_1e5_m_per_s": 3.83, "resistivity_times_mean_free_path_1e-16_ohm_m2": 86.6, "lowest_plasma_frequency_eV": 1.42, "highest_plasma_frequency_eV": 1.76, "resistivity_times_mean_free_path_along_best_axis_1e-16_ohm_m2": 72.2, "resistivity_times_mean_free_path_along_worst_axis_1e-16_ohm_m2": 96.2, "spin_polarisation_of_current_percent": 84}, "structure": {"cell": {"a": 5.671, "c": 8.057}, "sites": [["Ba", "4i", 0, 0.5, 0.2682], ["Sn", "1a", 0, 0, 0], ["P", "1d", 0.5, 0.5, 0.5]], "relaxed_in": "r²SCAN", "starting_structure": "a guess, made by putting other elements into a known structure and scaling its cell"}, "ground_state": {"method": "r²SCAN", "program": "dft", "energy_above_hull_meV_per_atom": 32, "magnetic_order": "ferromagnetic", "kind_of_order_is_decided_in_this_method": false}, "notes_on_the_results": {"notes": ["The plasma frequency is 1.42 eV in the ab plane and 1.76 along c, with a root mean square of 1.54.", "The resistivity times λ is 96.2 × 10⁻¹⁶ Ω m² in the ab plane and 72.2 along c, with a harmonic mean of 86.6.", "The mean plasma frequency is 1.48 eV for the majority spin and 0.44 eV for the minority spin, which add in squares. In these sums the two spins have 0.17 and 0.10 states per eV and atom, with root-mean-square velocities of 4.68 and 1.77 × 10⁵ m/s. With one relaxation time, the current's spin polarisation is 84%, in favour of the majority spin.", "The remaining notes are on the crystal's structure and ground state.", "The magnetic order is undecided, since a rougher run with opposed spins, which are slight within the atomic spheres, ended near or below parallel spins and wasn't followed up. DFT often gives a metal weak moments that the real one lacks, so this one's may not be real."]}, "run_times": {"this_property": ["r²SCAN single point with band energies, 3 runs (6 atoms, 360 k-points, spin-polarised): from 13 s (bands at 39 k-points) to 22 s (bands at 320 k-points) on 16 vCPUs (AMD EPYC), summing to 48 s.", "BoltzTraP2, band interpolation and Boltzmann transport, 2 runs (6 atoms, 8 bands): 2 s (39 irreducible k-points) and 2 s (90 irreducible k-points) on 4 vCPUs (AMD EPYC).", "Together these used 13 vCPU-minutes."]}}